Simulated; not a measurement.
{"series": "Guests on sites of N at the I2 stacking fault on (0 0 0 1) in wurtzite InN", "what_changes": "the guest", "about": "These values are gathered from the members' own records, and the series may have further members that aren't given here. A pair of members is compared in the methods that have both. The methods disagree on it if two put it in opposite orders, each by more than any stated margin, and it's otherwise too close to tell if one is within that margin. Signs are counted likewise. A percentage is null where the mean size is within the margin. Agreement between methods doesn't show that they're right.", "quantities": [{"quantity": "the segregation energy on the site nearest the fault's middle, in eV", "methods_and_checks": [{"for": ["a vacancy of N, at a charge of +1", "O on a site of N, at a charge of +1", "S on a site of N, at a charge of +1", "Se on a site of N, at a charge of +1", "Te on a site of N, at a charge of +1"], "about": "Each energy is against a site far from the fault, and is negative where the fault binds the guest. The fault is polar: in r²SCAN an electron's potential energy steps by −0.19 eV across it, as the height rises towards the cation face. So a positive guest lies 0.190 eV higher anywhere above the fault, until free carriers screen the step. Its energies are shifted to count from the crystal on the other side, with the repeated cell's own field taken out. Every method takes r²SCAN's step, so they agree more than they otherwise would. r²SCAN relaxed a member in the DFT code, with plane waves and PAW, and any other functional is a single point on that structure, scaled to its own volume but for HSE06 and TASK. No segregation energy has been checked against a measurement."}, {"for": ["C on a site of N, at a charge of −1", "Si on a site of N, at a charge of −1", "Ge on a site of N, at a charge of −1", "Sn on a site of N, at a charge of −1"], "about": "Each energy is against a site far from the fault, and is negative where the fault binds the guest. The fault is polar: in r²SCAN an electron's potential energy steps by −0.19 eV across it, as the height rises towards the cation face. So a negative guest lies 0.190 eV higher anywhere below the fault, until free carriers screen the step. Its energies are shifted to count from the crystal on the other side, with the repeated cell's own field taken out. Every method takes r²SCAN's step, so they agree more than they otherwise would. r²SCAN relaxed a member in the DFT code, with plane waves and PAW, and any other functional is a single point on that structure, scaled to its own volume but for HSE06 and TASK. No segregation energy has been checked against a measurement."}, {"for": ["P on a site of N, neutral", "As on a site of N, neutral", "Sb on a site of N, neutral", "Bi on a site of N, neutral"], "about": "Each energy is against a site far from the fault, and is negative where the fault binds the guest. r²SCAN relaxed a member in the DFT code, with plane waves and PAW, and any other functional is a single point on that structure, scaled to its own volume but for HSE06 and TASK. No segregation energy has been checked against a measurement."}], "members": [{"member": "a vacancy of N, at a charge of +1", "r2SCAN": 0.049, "HSE06": 0.036, "PBEsol": 0.061}, {"member": "C on a site of N, at a charge of −1", "r2SCAN": 0.06, "HSE06": 0.06, "PBEsol": 0.062}, {"member": "O on a site of N, at a charge of +1", "r2SCAN": 0.086, "HSE06": 0.082, "PBEsol": 0.088}, {"member": "Si on a site of N, at a charge of −1", "r2SCAN": -0.089, "HSE06": -0.102, "PBEsol": -0.065}, {"member": "P on a site of N, neutral", "r2SCAN": -0.124, "HSE06": -0.136, "PBEsol": -0.104}, {"member": "S on a site of N, at a charge of +1", "r2SCAN": -0.014, "HSE06": -0.027, "PBEsol": 0.004}, {"member": "Ge on a site of N, at a charge of −1", "r2SCAN": -0.089, "HSE06": -0.105, "PBEsol": -0.069}, {"member": "As on a site of N, neutral", "r2SCAN": -0.145, "HSE06": -0.161, "PBEsol": -0.123}, {"member": "Se on a site of N, at a charge of +1", "r2SCAN": -0.042, "HSE06": -0.058, "PBEsol": -0.02}, {"member": "Sn on a site of N, at a charge of −1", "r2SCAN": -0.15, "HSE06": -0.169, "PBEsol": -0.12}, {"member": "Sb on a site of N, neutral", "r2SCAN": -0.202, "HSE06": -0.222, "PBEsol": -0.17}, {"member": "Te on a site of N, at a charge of +1", "r2SCAN": -0.089, "HSE06": -0.109, "PBEsol": -0.057}, {"member": "Bi on a site of N, neutral", "r2SCAN": -0.212, "HSE06": -0.232, "PBEsol": -0.18}], "agreement": {"margin": 0.01, "all methods": {"on_each_member's_sign": {"agree": 12, "disagree": 0, "too_close_to_tell": 1}, "on_each_pair's_order": {"agree": 72, "disagree": 0, "too_close_to_tell": 6}}, "HSE06 against r2SCAN": {"on_each_member's_sign": {"agree": 13, "disagree": 0}, "on_each_pair's_order": {"agree": 73, "disagree": 0, "too_close_to_tell": 5}, "mean_difference": -0.014, "mean_absolute_difference_as_percent_of_the_mean_size": 13.5, "mean_absolute_difference_in_changes_between_members_as_percent_of_their_mean_size": 5.8}, "PBEsol against r2SCAN": {"on_each_member's_sign": {"agree": 12, "disagree": 0, "too_close_to_tell": 1}, "on_each_pair's_order": {"agree": 72, "disagree": 0, "too_close_to_tell": 6}, "mean_difference": 0.0206, "mean_absolute_difference_as_percent_of_the_mean_size": 19.8, "mean_absolute_difference_in_changes_between_members_as_percent_of_their_mean_size": 10.2}}}, {"quantity": "the segregation energy on the next site, 2.5 Å from the fault's middle, in eV", "methods_and_checks": [{"for": ["a vacancy of N, at a charge of +1", "O on a site of N, at a charge of +1", "S on a site of N, at a charge of +1", "Se on a site of N, at a charge of +1", "Te on a site of N, at a charge of +1"], "about": "Each energy is against a site far from the fault, and is negative where the fault binds the guest. The fault is polar: in r²SCAN an electron's potential energy steps by −0.19 eV across it, as the height rises towards the cation face. So a positive guest lies 0.190 eV higher anywhere above the fault, until free carriers screen the step. Its energies are shifted to count from the crystal on the other side, with the repeated cell's own field taken out. Every method takes r²SCAN's step, so they agree more than they otherwise would. r²SCAN relaxed a member in the DFT code, with plane waves and PAW, and any other functional is a single point on that structure, scaled to its own volume but for HSE06 and TASK. No segregation energy has been checked against a measurement."}, {"for": ["C on a site of N, at a charge of −1", "Si on a site of N, at a charge of −1", "Ge on a site of N, at a charge of −1", "Sn on a site of N, at a charge of −1"], "about": "Each energy is against a site far from the fault, and is negative where the fault binds the guest. The fault is polar: in r²SCAN an electron's potential energy steps by −0.19 eV across it, as the height rises towards the cation face. So a negative guest lies 0.190 eV higher anywhere below the fault, until free carriers screen the step. Its energies are shifted to count from the crystal on the other side, with the repeated cell's own field taken out. Every method takes r²SCAN's step, so they agree more than they otherwise would. r²SCAN relaxed a member in the DFT code, with plane waves and PAW, and any other functional is a single point on that structure, scaled to its own volume but for HSE06 and TASK. No segregation energy has been checked against a measurement."}, {"for": ["P on a site of N, neutral", "As on a site of N, neutral", "Sb on a site of N, neutral", "Bi on a site of N, neutral"], "about": "Each energy is against a site far from the fault, and is negative where the fault binds the guest. r²SCAN relaxed a member in the DFT code, with plane waves and PAW, and any other functional is a single point on that structure, scaled to its own volume but for HSE06 and TASK. No segregation energy has been checked against a measurement."}], "members": [{"member": "a vacancy of N, at a charge of +1", "r2SCAN": 0.137, "HSE06": 0.138, "PBEsol": 0.139}, {"member": "C on a site of N, at a charge of −1", "r2SCAN": -0.017, "HSE06": -0.022, "PBEsol": -0.009}, {"member": "O on a site of N, at a charge of +1", "r2SCAN": 0.182, "HSE06": 0.185, "PBEsol": 0.177}, {"member": "Si on a site of N, at a charge of −1", "r2SCAN": -0.084, "HSE06": -0.098, "PBEsol": -0.064}, {"member": "P on a site of N, neutral", "r2SCAN": -0.067, "HSE06": -0.075, "PBEsol": -0.057}, {"member": "S on a site of N, at a charge of +1", "r2SCAN": 0.133, "HSE06": 0.129, "PBEsol": 0.135}, {"member": "Ge on a site of N, at a charge of −1", "r2SCAN": -0.079, "HSE06": -0.095, "PBEsol": -0.06}, {"member": "As on a site of N, neutral", "r2SCAN": -0.072, "HSE06": -0.081, "PBEsol": -0.06}, {"member": "Se on a site of N, at a charge of +1", "r2SCAN": 0.129, "HSE06": 0.124, "PBEsol": 0.132}, {"member": "Sn on a site of N, at a charge of −1", "r2SCAN": -0.077, "HSE06": -0.097, "PBEsol": -0.052}, {"member": "Sb on a site of N, neutral", "r2SCAN": -0.073, "HSE06": -0.085, "PBEsol": -0.057}, {"member": "Te on a site of N, at a charge of +1", "r2SCAN": 0.14, "HSE06": 0.132, "PBEsol": 0.146}, {"member": "Bi on a site of N, neutral", "r2SCAN": -0.057, "HSE06": -0.071, "PBEsol": -0.039}], "agreement": {"margin": 0.01, "all methods": {"on_each_member's_sign": {"agree": 12, "disagree": 0, "too_close_to_tell": 1}, "on_each_pair's_order": {"agree": 55, "disagree": 0, "too_close_to_tell": 23}}, "HSE06 against r2SCAN": {"on_each_member's_sign": {"agree": 13, "disagree": 0}, "on_each_pair's_order": {"agree": 59, "disagree": 0, "too_close_to_tell": 19}, "mean_difference": -0.00854, "mean_absolute_difference_as_percent_of_the_mean_size": 9.5, "mean_absolute_difference_in_changes_between_members_as_percent_of_their_mean_size": 6.6}, "PBEsol against r2SCAN": {"on_each_member's_sign": {"agree": 12, "disagree": 0, "too_close_to_tell": 1}, "on_each_pair's_order": {"agree": 57, "disagree": 0, "too_close_to_tell": 21}, "mean_difference": 0.0105, "mean_absolute_difference_as_percent_of_the_mean_size": 11.7, "mean_absolute_difference_in_changes_between_members_as_percent_of_their_mean_size": 8.8}}}]}